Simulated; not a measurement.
{"capacitor": "A film of wurtzite AlN (0001), 8 cation planes thick, at the polar bulk's lattice, between Al(111) electrodes, polarised upwards, with one N moved from the film's outermost layer into the electrode at the top face", "model": "It's a periodic stack at 0 K, which starts as one domain with abrupt, coherent interfaces, though the search may move their outermost anions. One slab of the electrode joins the film's top to the next image's bottom, which shorts the capacitor. The cell's area is 58.3 Å², each plane has 7 of the film's cations, and the electrodes are strained onto it. Unless a change is named, the film starts stoichiometric, in whole bilayers. Polarisation is counted from the flat, layered form's, so it points to the metal-polar face.", "method": "Plane-wave PAW DFT in VASP 6.6.1 at 520 eV, with 4 irreducible k-points, Gaussian smearing of 0.15 eV and no spin. For each face the learned potential PET-MAD proposed structures, from a basin-hopping search of the registry and the outermost atoms' places, at one orientation of the electrode. Where it found several low ones, they were ranked by three DFT steps each, in a film of 6 cation planes whose middle was held as in the bulk. The whole stack's atoms and its third cell vector were then relaxed in r²SCAN+rVV10, with PET-MAD proposing the steps. Every other method is a single point on that structure. In that relaxed stack PET-MAD tried 7 anions to take and 24 places for the atom. After three DFT steps its best starts had 0.00 eV and 0.04 eV over the one that was relaxed in r²SCAN+rVV10, as a neutral cell. The defect repeats every 58 Å² (1.7×10¹⁴ cm⁻²), with its nearest image 8.2 Å away. A defect can trade electrons with the electrodes, and a charged one is then a sheet of charge, which can cost more than a dilute one would. No atom enters or leaves the cell. Where atoms took each other's sites, the defect is given where it ended. The emptied site is carried with the cation planes beside it. The bands' shifts are those of the electrostatic potential at the cations. A barrier is the distance from the Fermi level to the film's band edge, extrapolated to its outermost cations along the straight line of the electrostatic potential at its middle's atoms, whose slope is the field. In a polar (001) fluorite that line is fitted with a tail from each face, which falls to 31% a plane, so its field is the one that the middle would have without the faces' distortions. r²SCAN+rVV10's edges are those of a crystal that repeats the film's middle, on a Γ-centred mesh and without spin–orbit coupling. A layer's offset is null where it lacks a fifth or more of the bulk's anions.", "known_errors": "These energies have no measured values to be checked against. Faces of nearly the same energy can have very different barriers, and the search can miss a lower one. Between HfO₂, Hf₀.₅Zr₀.₅O₂ and ZrO₂ on one electrode, beyond the usual shift between those films, 30% of the barriers differed by over 0.25 eV (14% of their mean), and the worst by 2.5 eV, which can reverse the change on switching. So such a difference may come from the face that was found, and not from the film or electrode.", "numerical_checks": "The relaxation took 7 DFT points, and left a largest force of 0.015 eV/Å. A single point with spin ended with no moment over 0.05 µB.", "doubts": ["Some of these results are doubtful; see the notes after them."], "the_film's_bulk": {"lattice": "stress-free", "atoms_in_its_cell": 4, "that_cell's_r²SCAN+rVV10_edges_A": [3.101, 3.101, 4.968], "angles_deg": [90.0, 90.0, 120.0], "gaps_eV": {"r²SCAN+rVV10": 4.93, "PBEsol": 4.22, "LDA": 4.32, "RPBE": 4.34, "TASK": 6.01, "HSE06": 5.67}, "the_polar_phase's_r²SCAN+rVV10_polarisation_across_the_film_uC_per_cm2": 135.2, "its_PBEsol_optical_permittivity": 4.7}, "the_electrodes": {"crystal": "fcc Al", "face": "Al(111)", "r²SCAN+rVV10_bulk_a_b_c_A": [3.984, 3.984, 3.984], "principal_strains_to_fit_the_film_percent": [-2.9, -2.9], "atomic_planes": 5, "atoms_in_its_first_plane": {"Al": 9}}, "energy_to_make_it_eV": {"r²SCAN+rVV10": 3.88, "PBEsol": 3.28, "LDA": 3.29, "RPBE": 3.37, "the_methods_agree_in_sign": "yes", "PBEsol_on_a_finer_k-mesh": 3.23}, "without_the_defect": {"outcome": "It stays polar, with 100% of the bulk's polarisation across its middle.", "r²SCAN+rVV10_barriers_at_the_bottom_and_top_eV": {"for_electrons": [2.25, 2.35], "for_holes": [2.68, 2.58]}, "r²SCAN+rVV10_upward_field_MV_per_cm": 0.5}, "r²SCAN+rVV10_surroundings": {"the_emptied_site": {"height_above_the_bottom_cation_plane_A": 16.8, "its_nearest_atoms_before_A": "Al 1.89; Al 1.89; Al 1.89; Al 1.89", "and_after_A": "Al 1.86; Al 1.90; Al 1.91; Al 1.95"}, "the_moved_or_added_atom": {"height_above_the_bottom_cation_plane_A": 21.62, "its_nearest_atoms_A": "Al 1.86; Al 1.86; Al 1.87; Al 1.87", "Bader_charge_e": -2.44, "depth_past_the_electrode's_first_plane_of_metal_A": 1.63}, "electrons_that_the_electrode's_own_atoms_gain_at_the_bottom_and_top_by_Bader": [0.15, -2.91], "cation_planes_from_the_bottom": {"height_A": [0.0, 2.48, 4.97, 7.45, 9.94, 12.42, 14.91, 17.46], "cations'_offset_above_their_layer's_anions_A": [0.58, 0.59, 0.59, 0.59, 0.59, 0.59, 0.59, 0.65], "that_offset_in_the_bulk_A": [0.59, 0.59, 0.59, 0.59, 0.59, 0.59, 0.59, 0.59], "states_at_the_Fermi_level_per_eV_and_cation": [0.0034, 0.00033, 3.5e-05, 1.6e-05, 8.4e-05, 0.00091, 0.0068, 0.043], "cations'_mean_Bader_charge_e": [2.4, 2.4, 2.4, 2.4, 2.4, 2.4, 2.31, 1.83], "that_offset_without_the_defect_A": [0.58, 0.59, 0.59, 0.59, 0.59, 0.59, 0.59, 0.62], "the_defect's_shift_of_the_bands_against_the_Fermi_level_eV": [-0.03, -0.06, -0.08, -0.1, -0.14, -0.17, -0.21, -0.23]}}, "r²SCAN+rVV10_structure": {"formula": "N56Al101", "cell_A": [[-1.55, 8.056, 0.0], [-7.752, 2.685, 0.0], [-1.224, -0.821, 33.122]], "only_these_atoms_are_printed": "those within 4.5 Å of the defect", "the_emptied_site_x_y_z_A": [-6.24, 5.46, 16.8], "atoms_x_y_z_A": "N -7.79 6.35 14.31; N -1.59 0.98 14.31; N -6.25 3.67 14.32; N -3.15 3.67 14.32; N -6.25 9.03 14.32; N -4.70 6.35 14.33; Al -6.25 5.45 14.89; Al -1.60 2.77 14.90; Al -4.69 2.77 14.91; Al -4.69 8.15 14.91; Al -7.79 8.13 14.92; Al -0.04 0.08 14.92; Al -3.14 5.46 14.92; N -1.59 2.79 16.78; N -4.71 2.77 16.79; N -4.67 8.16 16.79; N -7.78 8.11 16.82; N -0.03 0.08 16.82; N -3.16 5.47 16.83; Al -1.56 1.02 17.42; Al -3.17 3.67 17.43; Al -6.23 9.02 17.44; Al -6.24 3.68 17.47; Al -7.76 6.30 17.47; Al -4.67 6.39 17.51; Al -7.88 4.87 19.75; Al -5.85 6.78 19.85; Al -5.27 4.09 19.95; Al -2.79 3.19 20.04; Al -8.93 10.25 20.05; Al -8.49 7.66 20.05; Al -3.79 8.52 20.07; Al -3.28 5.89 20.07; N -7.90 5.01 21.62; Al -4.80 5.60 22.39; Al -5.34 8.26 22.40; Al -4.30 2.91 22.41; Al -7.92 9.16 22.43; Al -2.26 4.72 22.43; Al -1.79 1.99 22.43; Al -6.82 3.75 22.46; Al -2.75 7.35 22.48; Al -7.36 6.56 22.49; Al -1.22 3.50 24.75; Al -6.34 5.29 24.79; Al -0.68 0.82 24.80"}, "notes_on_the_results": {"doubts": ["In this stack, the bottom electrode's planes 1 and 2, counted from the film, rearranged, with atoms up to 1.2 Å (rms) from its crystal's sites.", "In the capacitor that it's compared with, the bottom electrode's planes 1 and 2, counted from the film, rearranged, with atoms up to 1.2 Å (rms) from its crystal's sites.", "At one face or both, the electrode's atoms moved by a median of up to 0.4 Å against the film, so the energy includes its sliding or rearranging."]}, "run_times": ["r²SCAN+rVV10 relaxation of the film's bulk crystal in VASP (4 atoms): 126 s on 32 vCPUs (AMD EPYC).", "r²SCAN+rVV10, PBEsol, LDA, RPBE, TASK band edges of the film's bulk crystal in VASP (4 atoms): 22 s on 32 vCPUs (AMD EPYC).", "HSE06 band edges of the film's bulk crystal in VASP (4 atoms): 49 s on 32 vCPUs (AMD EPYC).", "r²SCAN+rVV10 Berry phases and PBEsol optical permittivity of the film's bulk crystal in VASP (4 atoms): 206 s on 32 vCPUs (Intel Xeon).", "r²SCAN+rVV10 relaxation of an electrode's bulk crystal in VASP (4 atoms): 194 s on 16 vCPUs (AMD EPYC).", "search for an interface's structure with the learned potential PET-MAD, 2 runs (101 atoms): 590 to 599 s each on 32 vCPUs (AMD EPYC).", "first relaxation of a capacitor with the learned potential PET-MAD, 4 runs (129 to 157 atoms): 15 to 18 s each on 8 vCPUs (AMD EPYC).", "r²SCAN+rVV10 relaxation of a capacitor in VASP, with steps from PET-MAD, 7 runs (129 to 157 atoms): 1,293 to 2,738 s each on 32 vCPUs (AMD EPYC).", "search for a defect's site with the learned potential PET-MAD, 2 runs (157 atoms): 183 to 184 s each on 32 vCPUs (AMD EPYC, Intel Xeon).", "r²SCAN+rVV10 single point of a capacitor in VASP, with Bader charges by critic2, 2 runs (157 atoms): 498 to 1,273 s each on 32 vCPUs (AMD EPYC, Intel Xeon).", "PBEsol, LDA, RPBE single points of a capacitor in VASP, 2 runs (157 atoms): 715 to 803 s each on 32 vCPUs (AMD EPYC).", "PBEsol single point of a capacitor in VASP, 2 runs (157 atoms): 417 to 482 s each on 32 vCPUs (AMD EPYC).", "r²SCAN+rVV10 single point of a capacitor with spin in VASP, 2 runs (157 atoms): 1,172 to 1,225 s each on 32 vCPUs (AMD EPYC).", "TASK single point of a capacitor in VASP (157 atoms): 613 s on 32 vCPUs (AMD EPYC).", "r²SCAN+rVV10 band edges and Berry phase of a crystal that repeats the film's middle in VASP (4 atoms): 48 s on 32 vCPUs (AMD EPYC)."]}